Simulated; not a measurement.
{"property": "wetting of a surface by a metal: the energies of its first pseudomorphic layers", "metal": "Rh", "substrate": "bare θ-TaN(0001), ending in Ta", "series": ["Whole layers on bare θ-TaN(0001), ending in Ta, by the metal", "Whole layers of Rh, by the substrate"], "slab": "The slab was cut from the bulk crystal, with 7 atomic layers, and Ta outermost on both sides. The lowest 3 are held at the bulk's places. Its cell has 7 atoms. θ-TaN has the structure of WC, and isn't the usual hexagonal phase, ε. Barrier films are mostly cubic or amorphous.", "method": "Plane-wave PAW DFT, with a dipole correction, a 16×16 k-mesh and 0.15 eV of Gaussian smearing, from which the energies are extrapolated to none. r²SCAN+rVV10 (cutoff 510 eV) chose the structures. PBEsol (510 eV), rev-vdW-DF2 (510 eV) and RPBE (510 eV) relaxed those again wherever they give a value, with no wider search. All are on r²SCAN+rVV10's lattice. In the DFT code each final energy had a search for lower electronic states with collinear spins, which doesn't try every magnetic order. There is no spin–orbit, zero-point or thermal term, and no vibrations were calculated. The free atom is in each method's lowest state, which needn't be the real atom's.", "search": "Each layer has one atom in the face's smallest cell. It was relaxed from several symmetric places on each of the lowest stacks so far. Each method then relaxed the best again from a shifted start with no symmetry, while the other places may be saddles. The face's smallest cell allows nothing with a longer period, such as a slightly denser or looser layer, a dislocation, a ripple, or an alloy or antiferromagnetic order within a layer, any of which could lie lower. The clean face is unreconstructed too, which favours wetting where the real one reconstructs.", "definitions": "A layer's energy is the best stack's with it less the best without it, for each atom, over the unstrained bulk metal. If the first is negative, a whole layer is lower than large islands on this bare surface, so the metal wets it in equilibrium. If it's positive, this pseudomorphic layer alone doesn't wet.", "known_errors": "This method missed our own mark against measurements. In r²SCAN+rVV10 the first layer's sign gave the observed growth in 29 of 35 pairs, and wrongly said 'wets' in 1 and 'does not wet' in 5, while guessing that metals alone are wetted gets 29. Most of the latter misses are cobalt's. Real growth needn't be in equilibrium, and no nitride or carbide was among those pairs. On twelve of their own faces, metals' layers, which should be zero, were within 0.04 eV of it (about 1% of their cohesive energies). The smallest cell can hold a layer that isn't stable. ", "doubts": ["Some of these results are doubtful; see the notes after them."], "layers'_energies_over_the_bulk_metal_eV": {"layer 1": {"r²SCAN+rVV10": -1.19, "PBEsol": -1.11, "rev-vdW-DF2": -1.16, "RPBE": -1.23}, "layer 2": {"r²SCAN+rVV10": 0.69, "PBEsol": 0.83, "rev-vdW-DF2": 0.74, "RPBE": 0.63}, "layer 3": {"r²SCAN+rVV10": 0.23, "PBEsol": 0.29, "rev-vdW-DF2": 0.24, "RPBE": 0.19}}, "agreement_on_the_sign": {"layer 1": "all 4 methods agree", "layer 2": "all 4 methods agree", "layer 3": "all 4 methods agree"}, "first_layer's_change_of_the_surface_energy_J_per_m2": {"r²SCAN+rVV10": -2.57, "PBEsol": -2.39, "rev-vdW-DF2": -2.5, "RPBE": -2.66}, "first_layer's_binding_against_free_atoms_eV": {"r²SCAN+rVV10": 6.98, "PBEsol": 7.79, "rev-vdW-DF2": 7.27, "RPBE": 6.22}, "free_atom's_unpaired_electrons": {"r²SCAN+rVV10": 3.0, "PBEsol": 3.0, "rev-vdW-DF2": 3.0, "RPBE": 3.0}, "bulk_metal_cohesive_energy_eV": {"r²SCAN+rVV10": 5.79, "PBEsol": 6.67, "rev-vdW-DF2": 6.11, "RPBE": 4.99}, "in_r²SCAN+rVV10": {"surface_cell_ang": [[2.537, -1.465], [0.0, 2.93]], "bulk_metal": "fcc, with a = 3.788 Å", "principal_strains_of_the_layers_percent": {"against its own fcc (111)": [9.4, 9.4]}, "clean_slab": {"work_function_eV": 5.23}, "with 1 layer": {"neighbours_beneath_from_the_first_layer_up": ["3 Ta at 2.64 Å, and straight above N at a depth of 3.51 Å"], "top_layer's_other_places_over_this_one_eV": {"3 Ta at 2.65 Å": 0.25, "1 Ta at 2.30 Å, and straight above Ta at a depth of 2.30 Å": 0.97}, "bader_charges_from_the_first_layer_up_e": [-0.58], "Hirshfeld_moments_from_the_first_layer_up_muB": [0.0], "top_layer's_d_band_centre_within_-10_to_8_eV_of_the_Fermi_level_eV": -1.61, "work_function_eV": 4.1, "atoms_ang": ["Ta 0.000 0.000 2.000", "N 0.846 1.465 3.440", "Ta 0.000 0.000 4.880", "N 0.846 1.465 6.314", "Ta 0.000 0.000 7.767", "N 0.846 1.465 9.175", "Ta 0.000 0.000 10.659", "Rh 0.846 -1.465 12.684"]}, "with 2 layers": {"neighbours_beneath_from_the_first_layer_up": ["3 Ta at 2.69 Å, and straight above N at a depth of 3.58 Å", "3 Rh at 2.66 Å, and straight above Ta at a depth of 4.16 Å"], "bader_charges_from_the_first_layer_up_e": [-0.45, -0.07], "Hirshfeld_moments_from_the_first_layer_up_muB": [0.51, 1.34], "top_layer's_d_band_centre_within_-10_to_8_eV_of_the_Fermi_level_eV": -1.48, "work_function_eV": 4.9, "atoms_ang": ["Ta 0.000 0.000 2.000", "N 0.846 1.465 3.440", "Ta 0.000 0.000 4.880", "N 0.846 1.465 6.315", "Ta 0.000 0.000 7.768", "N 0.846 1.465 9.173", "Ta 0.000 0.000 10.657", "Rh 0.846 -1.465 12.754", "Rh 2.537 -4.395 14.813"]}, "with 3 layers": {"neighbours_beneath_from_the_first_layer_up": ["3 Ta at 2.70 Å, and straight above N at a depth of 3.58 Å", "3 Rh at 2.73 Å, and straight above Ta at a depth of 4.24 Å", "3 Rh at 2.61 Å, and straight above Rh at a depth of 4.13 Å"], "bader_charges_from_the_first_layer_up_e": [-0.51, 0.02, -0.03], "Hirshfeld_moments_from_the_first_layer_up_muB": [0.31, 1.28, 1.48], "top_layer's_d_band_centre_within_-10_to_8_eV_of_the_Fermi_level_eV": -1.67, "work_function_eV": 4.73, "atoms_ang": ["Ta 0.000 0.000 2.000", "N 0.846 1.465 3.440", "Ta 0.000 0.000 4.880", "N 0.846 1.465 6.316", "Ta 0.000 0.000 7.768", "N 0.846 1.464 9.177", "Ta 0.000 -0.001 10.654", "Rh 0.846 -1.466 12.753", "Rh 2.538 -4.395 14.890", "Rh 3.384 -5.860 16.883"]}}, "notes_on_the_results": {"doubts": ["The clean slab is magnetic in r²SCAN+rVV10, which may be an artefact, and the energies there include whatever of that magnetism the metal quenches."]}, "run_times": ["r²SCAN+rVV10 relaxation of a clean slab (7 atoms): 147 s on 16 vCPUs (AMD EPYC).", "r²SCAN+rVV10 relaxation of whole layers, with the search for lower states, in the DFT code, 25 runs (8 to 10 atoms): 162 to 919 s each on 8 vCPUs (AMD EPYC).", "r²SCAN+rVV10 relaxation of whole layers from a shifted start, with no symmetry, in the DFT code, 3 runs (8 to 10 atoms): 134 to 298 s each on 8 vCPUs (AMD EPYC).", "PBEsol relaxation of a clean slab (7 atoms): 6 s on 16 vCPUs (AMD EPYC).", "PBEsol relaxation of whole layers, with the search for lower states, in the DFT code, 3 runs (8 to 10 atoms): 73 to 164 s each on 8 vCPUs (AMD EPYC).", "PBEsol relaxation of whole layers from a shifted start, with no symmetry, in the DFT code, 3 runs (8 to 10 atoms): 28 to 79 s each on 8 vCPUs (AMD EPYC).", "rev-vdW-DF2 relaxation of a clean slab (7 atoms): 6 s on 16 vCPUs (AMD EPYC).", "rev-vdW-DF2 relaxation of whole layers, with the search for lower states, in the DFT code, 3 runs (8 to 10 atoms): 53 to 160 s each on 8 vCPUs (AMD EPYC).", "rev-vdW-DF2 relaxation of whole layers from a shifted start, with no symmetry, in the DFT code, 3 runs (8 to 10 atoms): 30 to 93 s each on 8 vCPUs (AMD EPYC).", "RPBE relaxation of a clean slab (7 atoms): 6 s on 16 vCPUs (AMD EPYC).", "RPBE relaxation of whole layers, with the search for lower states, in the DFT code, 3 runs (8 to 10 atoms): 44 to 170 s each on 8 vCPUs (AMD EPYC).", "RPBE relaxation of whole layers from a shifted start, with no symmetry, in the DFT code, 3 runs (8 to 10 atoms): 41 to 80 s each on 8 vCPUs (AMD EPYC).", "r²SCAN+rVV10 single point of a clean slab, with the search for lower states, in the DFT code (7 atoms): 146 s on 16 vCPUs (AMD EPYC).", "r²SCAN+rVV10 states of a free atom in the DFT code (1 atoms): 51 s on 8 vCPUs (AMD EPYC).", "r²SCAN+rVV10 relaxation of a bulk metal in the DFT code (1 atoms): 11 s on 8 vCPUs (AMD EPYC).", "PBEsol single point of a clean slab, with the search for lower states, in the DFT code (7 atoms): 39 s on 16 vCPUs (AMD EPYC).", "PBEsol states of a free atom in the DFT code (1 atoms): 18 s on 8 vCPUs (AMD EPYC).", "PBEsol relaxation of a bulk metal in the DFT code (1 atoms): 8 s on 8 vCPUs (AMD EPYC).", "rev-vdW-DF2 single point of a clean slab, with the search for lower states, in the DFT code (7 atoms): 39 s on 16 vCPUs (AMD EPYC).", "rev-vdW-DF2 states of a free atom in the DFT code (1 atoms): 38 s on 8 vCPUs (AMD EPYC).", "rev-vdW-DF2 relaxation of a bulk metal in the DFT code (1 atoms): 8 s on 8 vCPUs (AMD EPYC).", "RPBE single point of a clean slab, with the search for lower states, in the DFT code (7 atoms): 40 s on 16 vCPUs (AMD EPYC).", "RPBE states of a free atom in the DFT code (1 atoms): 24 s on 8 vCPUs (AMD EPYC).", "RPBE relaxation of a bulk metal in the DFT code (1 atoms): 8 s on 8 vCPUs (AMD EPYC)."]}